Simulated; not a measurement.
{"material": "ScGe2", "structure_type": "space group Cmcm", "space_group": "Cmcm (63)", "method": "Plane-wave PAW DFT, on a perfect, fully ordered crystal. r²SCAN, PBEsol and RPBE each relaxed it at 0 K within its space group, and searched its primitive cell for a lower electronic or magnetic state. Each keeps its own lattice. The main method is r²SCAN, whose lattice and moments any further method takes, with no such search. Spin–orbit coupling is left out unless it's named. The values are thermal means at 295 K over the interpolated bands' Fermi surface, of both spins. ρλ is the resistivity times the mean free path if every state has the same path, and at equal specularity and reflection a lower one usually means that walls and grain boundaries cost less. Its mean is that of the mean conductivity. The ballistic conductance is per area of the named plane. Sheets are counted in the double-zone scheme where the space group sticks bands together. A separate HSE06 run did search for a lower state, and the doubts give its result. These values have no lab check of their own.", "conventional_cell_by_method": {"r²SCAN": {"a_A": 3.8665, "b_A": 15.0658, "c_A": 3.7867}, "PBEsol": {"a_A": 3.8584, "b_A": 14.6403, "c_A": 3.7769}, "RPBE": {"a_A": 3.9515, "b_A": 15.087, "c_A": 3.8572}}, "primitive_cell_in_r²SCAN": {"vectors_A": [[1.9332, -7.5329, 0.0], [1.9332, 7.5329, 0.0], [0.0, 0.0, 3.7867]], "fractional_sites": [["Sc", 0.8971, 0.1029, 0.25], ["Sc", 0.1029, 0.8971, 0.75], ["Ge", 0.5558, 0.4442, 0.25], ["Ge", 0.4442, 0.5558, 0.75], ["Ge", 0.2516, 0.7484, 0.25], ["Ge", 0.7484, 0.2516, 0.75]]}, "by_method": {"r²SCAN": {"rho_lambda_1e-16_ohm_m2": {"along a": 12.9, "along b": 19.4, "along c": 9.56, "mean": 12.9}, "ballistic_conductance_1e15_S_m2": {"(001)": 0.708, "(100)": 0.593, "(010)": 0.439, "(110)": 0.587, "(101)": 0.631, "(011)": 0.703, "(111)": 0.625, "mean over all planes": 0.584}, "area_of_both_spins_per_A2": 23.8, "mean_speed_1e5_m_s": 8.22, "states_per_eV_and_atom": 0.366}, "PBEsol": {"rho_lambda_1e-16_ohm_m2": {"along a": 13.3, "along b": 16.7, "along c": 9.52, "mean": 12.5}, "ballistic_conductance_1e15_S_m2": {"(001)": 0.71, "(100)": 0.592, "(010)": 0.487, "(110)": 0.586, "(101)": 0.634, "(011)": 0.71, "(111)": 0.63, "mean over all planes": 0.6}, "area_of_both_spins_per_A2": 24.5, "mean_speed_1e5_m_s": 7.9, "states_per_eV_and_atom": 0.374}, "RPBE": {"rho_lambda_1e-16_ohm_m2": {"along a": 13.7, "along b": 17.9, "along c": 9.74, "mean": 13.0}, "ballistic_conductance_1e15_S_m2": {"(001)": 0.695, "(100)": 0.573, "(010)": 0.46, "(110)": 0.568, "(101)": 0.616, "(011)": 0.692, "(111)": 0.611, "mean over all planes": 0.579}, "area_of_both_spins_per_A2": 23.6, "mean_speed_1e5_m_s": 7.72, "states_per_eV_and_atom": 0.401}, "r²SCAN with spin–orbit coupling": {"rho_lambda_1e-16_ohm_m2": {"along a": 13.0, "along b": 19.4, "along c": 9.61, "mean": 12.9}, "ballistic_conductance_1e15_S_m2": {"(001)": 0.704, "(100)": 0.591, "(010)": 0.438, "(110)": 0.585, "(101)": 0.629, "(011)": 0.699, "(111)": 0.622, "mean over all planes": 0.581}, "area_of_both_spins_per_A2": 23.7, "mean_speed_1e5_m_s": 8.18, "states_per_eV_and_atom": 0.367}, "LAK": {"rho_lambda_1e-16_ohm_m2": {"along a": 12.9, "along b": 19.3, "along c": 9.74, "mean": 12.9}, "ballistic_conductance_1e15_S_m2": {"(001)": 0.697, "(100)": 0.595, "(010)": 0.44, "(110)": 0.588, "(101)": 0.625, "(011)": 0.693, "(111)": 0.62, "mean over all planes": 0.58}, "area_of_both_spins_per_A2": 23.7, "mean_speed_1e5_m_s": 8.4, "states_per_eV_and_atom": 0.355}, "TASK": {"rho_lambda_1e-16_ohm_m2": {"along a": 13.1, "along b": 19.4, "along c": 9.52, "mean": 12.9}, "ballistic_conductance_1e15_S_m2": {"(001)": 0.709, "(100)": 0.588, "(010)": 0.435, "(110)": 0.583, "(101)": 0.628, "(011)": 0.705, "(111)": 0.622, "mean over all planes": 0.583}, "area_of_both_spins_per_A2": 23.7, "mean_speed_1e5_m_s": 8.87, "states_per_eV_and_atom": 0.343}, "HSE06": {"rho_lambda_1e-16_ohm_m2": {"along a": 12.9, "along b": 19.4, "along c": 9.54, "mean": 12.8}, "ballistic_conductance_1e15_S_m2": {"(001)": 0.709, "(100)": 0.595, "(010)": 0.437, "(110)": 0.589, "(101)": 0.633, "(011)": 0.704, "(111)": 0.626, "mean over all planes": 0.585}, "area_of_both_spins_per_A2": 23.8, "mean_speed_1e5_m_s": 9.46, "states_per_eV_and_atom": 0.316}}, "mean_rho_lambda": {"range_across_methods_as_percent_of_their_mean": 3.5, "over_copper's_in_the_same_functional": {"r²SCAN": 1.96, "PBEsol": 1.92, "RPBE": 1.87, "r²SCAN with spin–orbit coupling": 1.96, "LAK": 1.96, "TASK": 1.96, "HSE06": 1.95}}, "sheets_in_r²SCAN_at_0_K_with_at_least_1_percent_of_the_area": [{"copies": 1, "form": "open", "percent_of_the_area": 78.0, "mean_speed_1e5_m_s": 8.31}, {"copies": 2, "form": "closed, around holes", "percent_of_the_area": 16.0, "mean_speed_1e5_m_s": 8.21}, {"copies": 2, "form": "closed, around holes", "percent_of_the_area": 1.6, "mean_speed_1e5_m_s": 5.62}, {"copies": 2, "form": "closed, around electrons", "percent_of_the_area": 1.2, "mean_speed_1e5_m_s": 7.15}, {"copies": 8, "form": "closed, around holes", "percent_of_the_area": 2.3, "mean_speed_1e5_m_s": 6.23}], "percent_of_the_projected_states_within_0.1_eV_of_the_Fermi_level_in_r²SCAN": {"Sc p": 1, "Sc d": 47, "Ge s": 5, "Ge p": 45, "Ge d": 1}, "notes_on_the_results": {"doubts": ["In HSE06 the program warned of a possible lower state, with a gap or unpaired spins, though true metals can get that warning too. A search of the primitive cell found none."]}, "run_times": ["r²SCAN relaxation of the crystal, with a search for lower electronic states, in the DFT code (6 atoms): 121 s on 32 vCPUs (AMD EPYC).", "PBEsol relaxation of the crystal, with a search for lower electronic states, in the DFT code (6 atoms): 297 s on 32 vCPUs (Intel Xeon).", "RPBE relaxation of the crystal, with a search for lower electronic states, in the DFT code (6 atoms): 185 s on 32 vCPUs (Intel Xeon).", "r²SCAN Fermi surface, in the DFT code (6 atoms): 43 s on 16 vCPUs (Intel Xeon).", "PBEsol Fermi surface, in the DFT code (6 atoms): 45 s on 16 vCPUs (Intel Xeon).", "RPBE Fermi surface, in the DFT code (6 atoms): 36 s on 16 vCPUs (Intel Xeon).", "r²SCAN with spin–orbit coupling Fermi surface, in the DFT code (6 atoms): 111 s on 16 vCPUs (Intel Xeon Platinum 8488C).", "LAK Fermi surface, in the DFT code (6 atoms): 25 s on 16 vCPUs (AMD EPYC).", "TASK Fermi surface, in the DFT code (6 atoms): 37 s on 16 vCPUs (Intel Xeon 6975P-C).", "HSE06 Fermi surface, in the DFT code (6 atoms): 121 s on 16 vCPUs (Intel Xeon Platinum 8488C).", "HSE06 Fermi surface after a search for lower electronic states, in the DFT code (6 atoms): 542 s on 16 vCPUs (Intel Xeon)."]}